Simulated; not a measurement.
{"material": "I4/mmm Na₄OI₂(001) on P4/mmm K₂PtCl₄(001)", "family": "junctions of semiconductors and insulators", "design": {"substrate": "K2PtCl4", "film": "Na4OI2", "fit": 1}, "method": "One abrupt interface between two stoichiometric slabs in vacuum, at 0 K, with the film strained to the substrate. Indices are on the axes of each space group's standard setting. Each crystal was relaxed beforehand in r²SCAN+rVV10 in VASP. The learned potential PET-MAD ranked its faces and endings, and with D3 chose the arrangement, and but for magnetic metals and some other magnets set the film's thinning and inner displacements and each slab's far face, which DFT holds as they are. r²SCAN+rVV10 in our DFT code (PAW, 480 eV, dipole correction) relaxed up to 6 Å on each side of the interface, and the same atoms of each slab alone, for up to three pairs of endings. The values are those of the pair with the highest work of separation less the cost of its two cuts, which is the potential's less what the bare slabs gain in DFT. Band edges are those of the unstrained bulk crystals in HSE06, plus any spin–orbit shift from r²SCAN in VASP, lined up by the atoms' potentials in each slab's middle, and followed to the interface along any field there.", "check_against_measurements": {"summary": "The valence offsets were compared with published measurements on 103 pairs, whatever face was measured, and the conduction offsets on 40, many of them derived from measured gaps. They were 0.91 and 0.93 eV off (root mean square). Half of the valence offsets were within 0.38 eV, but 19 missed by over 1 eV, and the worst by 3.9 eV. Sorted afterwards, those with a face that is said to be made neutral by a partly filled plane, or with a warning of a field, did no better than predicting no change, and those with a gap of over 6 eV were about 1.2 eV off. The work and the dipole are unchecked. About a fifth of the library was added after this comparison: most of its magnets, ordered alloys and semimetals, every crystal of over 24 atoms, and those with Pr, Nd or a noble gas.", "properties": {"valence offset": {"bar": "missed, with a mean error in a change of 0.92 eV, against a bar of 0.35 and 1.76 for predicting no change", "least_change_taken_as_resolved": "0.95 eV"}, "conduction offset": {"bar": "missed, with a mean error in a change of 0.70 eV, against a bar of 0.35 and 1.42 for predicting no change", "least_change_taken_as_resolved": "0.95 eV"}}}, "known_limit": "Our DFT code often warns that a k-mesh, which is shifted off Γ, lacks the crystal's symmetry. For 107 bulk crystals with that warning, the HSE06 gaps were within 0.1 eV of VASP's. Its effect on the slabs is untested.", "warnings": ["Nothing tests how far the two crystals would react in time, or whether this interface could be grown. Other faces, endings or oxygen contents can give very different values."], "caution": "Some of these results are doubtful; see the notes after them.", "substrate": {"formula": "K2PtCl4", "space_group": "P4/mmm", "lattice_lengths_A": [6.973, 6.973, 4.049], "face": "(001)", "cells_in_the_ending": 1, "outer_planes_before_relaxing": "K, PtCl₄ at 2.0 Å (the cut goes through a plane of K₂, and leaves it partly filled, with K)", "on_the_relaxed_bare_face": "each element's outermost atom lies at a depth of 0.0 Å for K, 1.7 Å for Cl and 1.7 Å for Pt", "hse06_gap_eV": 3.07, "r2scan_rvv10_gap_without_spin_orbit_coupling_eV": 2.06, "spin_orbit_coupling_included": true, "bare_ionisation_energy_eV": 4.3, "bare_electron_affinity_eV": 1.23}, "film": {"formula": "Na4OI2", "space_group": "I4/mmm", "lattice_lengths_A": [4.601, 4.601, 15.753], "face": "(001)", "cells_in_the_ending": 1, "outer_planes_before_relaxing": "NaI, Na₂O at 2.4 Å", "on_the_relaxed_bare_face": "each element's outermost atom lies at a depth of 0.0 Å for I, 0.3 Å for Na and 2.5 Å for O", "note": "The lattice lengths are the unstrained crystal's, and the bare levels the strained film's.", "hse06_gap_eV": 3.72, "r2scan_rvv10_gap_without_spin_orbit_coupling_eV": 3.06, "spin_orbit_coupling_included": true, "bare_ionisation_energy_eV": 5.41, "bare_electron_affinity_eV": 1.68}, "fit": "5 cells of Na₄OI₂(001) on 2 of K₂PtCl₄(001), with [120] along [110], in 97.2 Å² and 175 atoms; the film is strained by −4.2% and −4.2% in the plane and +2.9% along its normal", "values": {"valence_offset_eV": -0.71, "conduction_offset_eV": -0.06, "work_of_separation_J_per_m2": 0.13, "shortest_distance_across_A": 3.46, "interface_dipole_eV": 0.4, "alignment": "between types I and II, as the two conduction edges are nearly level"}, "standard_errors": {}, "definitions": {"valence_offset_eV": "The film's valence edge less the substrate's.", "conduction_offset_eV": "The film's conduction edge less the substrate's.", "work_of_separation_J_per_m2": "The energy to part the interface into two relaxed slabs, with the film still strained.", "shortest_distance_across_A": "The shortest distance between an atom of the substrate and one of the film.", "interface_dipole_eV": "How far joining raises the film's levels against the substrate's, from where a common vacuum level puts them."}, "search": ["the learned potential PET-MAD, with D3's dispersion, relaxed 32 placings, and has a work of separation of 0.16 J/m² for this one", "K₂PtCl₄ ends, before relaxing and in one cell of its face, in K, PtCl₄ at 2.0 Å (the cut goes through a plane of K₂, and leaves it partly filled, with K)", "Na₄OI₂ ends, before relaxing and in one cell of its face, in NaI, Na₂O at 2.4 Å"], "other_endings": [], "bonding": "shortest distance across 3.46 Å (I–K, the film's atom first); contacts within 1.17 times their covalent radii and 0.7 Å of both atoms' shortest: I–K 4.1 per nm² at 3.46–3.49 Å, Na–K 4.1 per nm² at 3.74–3.78 Å", "structure": {"cell_A": [[6.973, 6.973, 0.0], [-6.973, 6.973, 0.0], [0.0, 0.0, 57.6]], "symbols": "K Pt Cl Cl Cl Cl K K Pt Cl Cl Cl Cl K K Pt Cl Cl Cl Cl K K Pt Cl Cl Cl Cl K K Pt Cl Cl Cl Cl K K Pt Cl Cl Cl Cl K K Pt Cl Cl Cl Cl K K Pt Cl Cl Cl Cl K K Pt Cl Cl Cl Cl K K Pt Cl Cl Cl Cl K I Na Na Na O Na I I Na Na Na O Na I I Na Na Na O Na I I Na Na Na O Na I I Na Na Na O Na I I Na Na Na O Na I I Na Na Na O Na I I Na Na Na O Na I I Na Na Na O Na I I Na Na Na O Na I I Na Na Na O Na I I Na Na Na O Na I I Na Na Na O Na I I Na Na Na O Na I I Na Na Na O Na I", "substrate_atoms": 70, "positions_from_the_learned_potential_A": [[0.01, 3.49, 7.1], [-0.0, 13.94, 8.86], [5.33, 5.34, 8.83], [-5.33, 8.6, 8.84], [1.64, 5.34, 8.85], [-1.64, 8.6, 8.82], [-0.0, 3.49, 10.91], [-3.48, 6.97, 10.81], [0.0, 0.0, 12.89], [5.34, 5.34, 12.89], [1.64, 1.64, 12.89], [1.64, 5.34, 12.89], [-1.64, 8.61, 12.89], [0.0, 3.49, 14.92], [-3.49, 6.97, 14.92], [0.0, 0.0, 16.94], [5.34, 5.34, 16.94], [1.64, 1.64, 16.94], [1.64, 5.34, 16.94], [-1.64, 8.61, 16.94], [0.0, 3.49, 18.97], [-3.49, 6.97, 18.97], [0.0, 0.0, 20.99], [5.34, 5.34, 20.99], [1.64, 1.64, 20.99], [1.64, 5.34, 20.99], [-1.64, 8.61, 20.99], [-0.01, 3.49, 23.06], [-3.49, 6.97, 22.97], [0.0, 13.93, 25.06], [-1.61, 12.26, 25.09], [1.62, 1.66, 25.04], [1.61, 5.32, 25.04], [-1.62, 8.64, 25.09], [-3.49, 6.98, 26.6], [0.01, 10.46, 7.1], [-0.0, 6.97, 8.86], [-1.64, 5.34, 8.83], [1.64, 8.6, 8.84], [-5.33, 5.34, 8.85], [5.33, 8.6, 8.82], [-0.0, 10.46, 10.91], [3.49, 6.97, 10.81], [0.0, 6.97, 12.89], [-1.64, 5.34, 12.89], [1.64, 8.61, 12.89], [1.64, 12.31, 12.89], [-1.64, 1.64, 12.89], [-0.0, 10.46, 14.92], [3.49, 6.97, 14.92], [0.0, 6.97, 16.94], [-1.64, 5.34, 16.94], [1.64, 8.61, 16.94], [1.64, 12.31, 16.94], [-1.64, 1.64, 16.94], [-0.0, 10.46, 18.97], [3.49, 6.97, 18.97], [0.0, 6.97, 20.99], [-1.64, 5.34, 20.99], [1.64, 8.61, 20.99], [1.64, 12.31, 20.99], [-1.64, 1.64, 20.99], [0.01, 10.46, 23.09], [3.48, 6.97, 22.97], [-0.01, 6.98, 25.07], [-1.63, 5.31, 25.04], [1.61, 8.64, 25.1], [1.62, 12.27, 25.1], [-1.62, 1.65, 25.02], [3.49, 6.97, 26.59], [-5.59, 7.63, 50.5], [-0.02, 3.45, 50.24], [-0.71, 1.36, 47.98], [2.08, 2.74, 47.97], [-0.01, 3.45, 47.97], [-0.01, 3.45, 45.69], [-5.59, 7.63, 45.48], [-0.01, 3.45, 42.4], [-5.59, 7.63, 42.18], [2.07, 2.75, 39.88], [-0.71, 1.35, 39.88], [-5.59, 7.63, 39.88], [-5.59, 7.63, 37.58], [-0.02, 3.45, 37.37], [-5.59, 7.63, 34.29], [-0.02, 3.45, 34.08], [-0.72, 1.36, 31.78], [2.07, 2.74, 31.79], [-0.01, 3.45, 31.76], [-4.24, 4.78, 29.56], [-5.55, 7.64, 29.32], [-1.41, 6.24, 50.5], [-2.8, 9.03, 50.24], [-3.5, 6.94, 47.98], [-0.71, 8.32, 47.97], [-2.8, 9.03, 47.97], [-2.8, 9.03, 45.69], [-1.41, 6.24, 45.48], [-2.8, 9.03, 42.4], [-1.41, 6.24, 42.18], [-0.72, 8.33, 39.88], [-3.5, 6.93, 39.88], [-1.41, 6.24, 39.88], [-1.41, 6.24, 37.58], [-2.8, 9.03, 37.37], [-1.41, 6.24, 34.29], [-2.8, 9.03, 34.08], [-3.5, 6.93, 31.79], [-0.72, 8.33, 31.82], [-2.8, 9.04, 31.81], [-0.01, 3.45, 29.42], [-1.46, 6.23, 29.32], [-0.02, 10.42, 50.5], [5.56, 6.24, 50.24], [-2.1, 11.12, 47.98], [0.68, 12.5, 47.97], [5.57, 6.24, 47.97], [5.56, 6.24, 45.69], [-0.02, 10.42, 45.48], [5.56, 6.24, 42.4], [-0.02, 10.42, 42.18], [0.68, 12.51, 39.88], [-2.11, 11.11, 39.88], [-0.01, 10.42, 39.88], [-0.01, 10.42, 37.58], [5.56, 6.24, 37.37], [-0.01, 10.42, 34.29], [5.56, 6.24, 34.08], [-2.1, 11.13, 31.81], [0.69, 12.51, 31.82], [5.57, 6.24, 31.8], [1.3, 7.66, 29.52], [-0.02, 10.42, 29.28], [4.17, 9.03, 50.5], [-4.2, 4.84, 50.24], [2.08, 9.72, 47.98], [-2.11, 4.14, 47.97], [-4.19, 4.84, 47.97], [-4.2, 4.84, 45.69], [4.17, 9.03, 45.48], [-4.2, 4.84, 42.4], [4.17, 9.03, 42.18], [-2.11, 4.15, 39.88], [2.08, 9.72, 39.88], [4.17, 9.03, 39.88], [4.17, 9.03, 37.58], [-4.2, 4.84, 37.37], [4.17, 9.03, 34.29], [-4.2, 4.84, 34.08], [2.06, 9.72, 31.8], [-2.1, 4.14, 31.8], [-4.2, 4.83, 31.81], [5.65, 6.21, 29.52], [4.16, 9.0, 29.31], [2.77, 4.84, 50.5], [1.38, 7.63, 50.24], [0.69, 5.54, 47.98], [3.47, 6.93, 47.97], [1.38, 7.63, 47.97], [1.38, 7.63, 45.69], [2.77, 4.84, 45.48], [1.38, 7.63, 42.4], [2.77, 4.84, 42.18], [3.47, 6.94, 39.88], [0.68, 5.54, 39.88], [2.77, 4.84, 39.88], [2.77, 4.84, 37.58], [1.38, 7.63, 37.37], [2.77, 4.84, 34.29], [1.38, 7.63, 34.08], [0.68, 5.54, 31.78], [3.47, 6.93, 31.78], [1.37, 7.63, 31.8], [-2.76, 9.09, 29.56], [2.78, 4.87, 29.29]], "relaxed_positions_A": [[0.01, 3.49, 7.1], [-0.0, 13.94, 8.86], [5.33, 5.34, 8.83], [-5.33, 8.6, 8.84], [1.64, 5.34, 8.85], [-1.64, 8.6, 8.82], [-0.0, 3.49, 10.91], [-3.48, 6.97, 10.81], [0.0, 0.0, 12.89], [5.34, 5.34, 12.89], [1.64, 1.64, 12.89], [1.64, 5.34, 12.89], [-1.64, 8.61, 12.89], [0.0, 3.49, 14.92], [-3.49, 6.97, 14.92], [0.0, 0.0, 16.94], [5.34, 5.34, 16.94], [1.64, 1.64, 16.94], [1.64, 5.34, 16.94], [-1.64, 8.61, 16.94], [0.0, 3.49, 18.97], [-3.49, 6.97, 18.97], [0.0, 0.0, 20.99], [5.34, 5.34, 20.99], [1.64, 1.64, 20.99], [1.64, 5.34, 20.99], [-1.64, 8.61, 20.99], [-0.0, 3.49, 23.05], [-3.49, 6.97, 22.96], [0.0, 13.93, 25.01], [-1.61, 12.28, 25.04], [1.61, 1.64, 24.99], [1.61, 5.32, 24.99], [-1.62, 8.63, 25.04], [-3.49, 6.97, 26.6], [0.01, 10.46, 7.1], [-0.0, 6.97, 8.86], [-1.64, 5.34, 8.83], [1.64, 8.6, 8.84], [-5.33, 5.34, 8.85], [5.33, 8.6, 8.82], [-0.0, 10.46, 10.91], [3.49, 6.97, 10.81], [0.0, 6.97, 12.89], [-1.64, 5.34, 12.89], [1.64, 8.61, 12.89], [1.64, 12.31, 12.89], [-1.64, 1.64, 12.89], [0.0, 10.46, 14.92], [3.49, 6.97, 14.92], [0.0, 6.97, 16.94], [-1.64, 5.34, 16.94], [1.64, 8.61, 16.94], [1.64, 12.31, 16.94], [-1.64, 1.64, 16.94], [0.0, 10.46, 18.97], [3.49, 6.97, 18.97], [0.0, 6.97, 20.99], [-1.64, 5.34, 20.99], [1.64, 8.61, 20.99], [1.64, 12.31, 20.99], [-1.64, 1.64, 20.99], [0.0, 10.46, 23.07], [3.48, 6.97, 22.96], [-0.01, 6.98, 25.01], [-1.62, 5.32, 24.99], [1.61, 8.63, 25.05], [1.62, 12.28, 25.05], [-1.61, 1.64, 24.99], [3.49, 6.96, 26.59], [-5.6, 7.63, 50.55], [-0.02, 3.45, 50.29], [-0.71, 1.36, 48.02], [2.08, 2.74, 48.02], [-0.01, 3.45, 48.02], [-0.02, 3.45, 45.74], [-5.59, 7.63, 45.53], [-0.02, 3.45, 42.44], [-5.59, 7.63, 42.23], [2.07, 2.75, 39.93], [-0.71, 1.35, 39.93], [-5.59, 7.63, 39.93], [-5.59, 7.63, 37.63], [-0.02, 3.45, 37.42], [-5.59, 7.63, 34.34], [-0.02, 3.45, 34.13], [-0.72, 1.36, 31.82], [2.07, 2.75, 31.83], [-0.01, 3.45, 31.8], [-4.24, 4.78, 29.59], [-5.56, 7.64, 29.31], [-1.41, 6.24, 50.55], [-2.8, 9.03, 50.29], [-3.5, 6.94, 48.02], [-0.71, 8.32, 48.02], [-2.8, 9.03, 48.02], [-2.8, 9.03, 45.74], [-1.41, 6.24, 45.53], [-2.8, 9.03, 42.44], [-1.41, 6.24, 42.23], [-0.72, 8.33, 39.93], [-3.5, 6.93, 39.93], [-1.41, 6.24, 39.93], [-1.41, 6.24, 37.63], [-2.8, 9.03, 37.42], [-1.41, 6.24, 34.34], [-2.8, 9.03, 34.13], [-3.5, 6.93, 31.82], [-0.72, 8.33, 31.85], [-2.81, 9.04, 31.85], [-0.01, 3.45, 29.47], [-1.45, 6.23, 29.31], [-0.02, 10.42, 50.55], [5.56, 6.24, 50.29], [-2.1, 11.12, 48.02], [0.68, 12.51, 48.02], [5.57, 6.24, 48.02], [5.56, 6.24, 45.74], [-0.02, 10.42, 45.53], [5.56, 6.24, 42.44], [-0.02, 10.42, 42.23], [0.68, 12.52, 39.93], [-2.11, 11.12, 39.93], [-0.01, 10.42, 39.93], [-0.02, 10.42, 37.63], [5.56, 6.24, 37.42], [-0.02, 10.42, 34.34], [5.56, 6.24, 34.13], [-2.1, 11.13, 31.85], [0.69, 12.51, 31.85], [5.57, 6.24, 31.84], [1.3, 7.66, 29.57], [-0.02, 10.42, 29.24], [4.17, 9.03, 50.55], [-4.2, 4.84, 50.29], [2.08, 9.73, 48.02], [-2.11, 4.14, 48.02], [-4.19, 4.85, 48.02], [-4.2, 4.84, 45.74], [4.17, 9.03, 45.53], [-4.2, 4.84, 42.44], [4.17, 9.03, 42.23], [-2.11, 4.15, 39.93], [2.08, 9.72, 39.93], [4.17, 9.03, 39.93], [4.17, 9.03, 37.63], [-4.2, 4.84, 37.42], [4.17, 9.03, 34.34], [-4.2, 4.84, 34.13], [2.06, 9.72, 31.84], [-2.1, 4.14, 31.83], [-4.2, 4.83, 31.84], [5.64, 6.21, 29.57], [4.17, 9.0, 29.3], [2.77, 4.84, 50.55], [1.38, 7.63, 50.29], [0.69, 5.54, 48.02], [3.47, 6.93, 48.02], [1.38, 7.63, 48.02], [1.38, 7.63, 45.74], [2.77, 4.84, 45.53], [1.38, 7.63, 42.44], [2.77, 4.84, 42.23], [3.47, 6.94, 39.93], [0.68, 5.54, 39.93], [2.77, 4.84, 39.93], [2.77, 4.84, 37.63], [1.38, 7.63, 37.42], [2.77, 4.84, 34.34], [1.38, 7.63, 34.13], [0.68, 5.53, 31.82], [3.47, 6.93, 31.81], [1.37, 7.63, 31.83], [-2.76, 9.09, 29.59], [2.78, 4.87, 29.29]], "largest_force_eV_per_A": 0.039}, "notes_on_the_results": {"warnings": ["K₂PtCl₄'s bare levels, and so the dipole, are those of its partly filled plane, and may be far from a real surface's. So may the line-up, where the crystals hardly bond."]}, "run_times": ["structure search with the learned potential PET-MAD and D3 (175 atoms): 479 s on 16 vCPUs (AMD EPYC).", "r²SCAN+rVV10 potentials and edges of a bulk crystal in our DFT code, 2 runs (7 atoms): 5 to 6 s each on 16 vCPUs (AMD EPYC, Intel Xeon).", "HSE06 band edges of a bulk crystal in our DFT code, 2 runs (7 atoms): 10 s each on 16 vCPUs (AMD EPYC, Intel Xeon).", "r²SCAN+rVV10 relaxation of a slab in our DFT code, 3 runs (70 to 175 atoms): 36 to 227 s each on 16 vCPUs (AMD EPYC).", "r²SCAN+rVV10 single point of a slab in our DFT code, 3 runs (70 to 175 atoms): 27 to 433 s each on 16 vCPUs (AMD EPYC, Intel Xeon)."]}